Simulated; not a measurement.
{"formula": "Hf2PdPt", "space_group": "Pmn2_1", "property": "plasma frequency and Fermi velocity", "method": {"name": "r²SCAN", "program": "The DFT code and BoltzTraP2 26.3.1", "known_error": "In our tests on 28 metals, its plasma frequencies missed the measured ones by 13% in the median and were mostly too high, most of all in the magnets Fe and FeSn, at 1.7 and 2.6 times the measured."}, "notes": ["BoltzTraP2 interpolated the bands from 4268 irreducible k-points. The sums over the Fermi surface are at 300 K, without spin–orbit coupling. The plasma frequency is Drude's, unscreened. All electrons are taken to have one mean free path λ, which isn't calculated. Correlations that make electrons heavier are left out."], "caution": "The crystal's structure or ground state is in some doubt; see the notes after the results.", "values": {"plasma_frequency_eV": 3.01, "rms_fermi_velocity_1e5_m_per_s": 3.31, "resistivity_times_mean_free_path_1e-16_ohm_m2": 19.3, "lowest_plasma_frequency_eV": 2.96, "highest_plasma_frequency_eV": 3.05, "resistivity_times_mean_free_path_along_best_axis_1e-16_ohm_m2": 18.8, "resistivity_times_mean_free_path_along_worst_axis_1e-16_ohm_m2": 19.8}, "structure": {"cell": {"a": 4.392, "b": 6.251, "c": 5.405}, "sites": [["Hf", "2a", 0, 0.0706, 0], ["Hf", "2a", 0, 0.5757, 0.2085], ["Pd", "2a", 0, 0.7014, 0.6924], ["Pt", "2a", 0, 0.2077, 0.513]], "relaxed_in": "r²SCAN", "starting_structure": "a guess, made by putting other elements into another crystal's structure, and relaxing or resizing it with learned potentials"}, "ground_state": {"method": "r²SCAN", "program": "dft", "energy_above_hull_meV_per_atom": 7, "magnetic_order": "none"}, "notes_on_the_results": {"notes": ["The plasma frequency is 3.05 eV along a, 3.01 along c and 2.96 along b, with a root mean square of 3.01. On their own k-mesh, these sums have 0.58 states per eV and atom at the Fermi level.", "The resistivity times λ is 18.8 × 10⁻¹⁶ Ω m² along a, 19.3 along c and 19.8 along b, with a harmonic mean of 19.3.", "The remaining notes are on the crystal's structure and ground state.", "Learned potentials relaxed some other structures of this formula and put them higher, and DFT didn't calculate them, so one may still be lower."]}, "run_times": {"this_property": ["r²SCAN single point with band energies (8 atoms, 300 k-points, bands at 96 k-points): 1.8 min on 4 vCPUs (Intel Xeon).", "r²SCAN single point with band energies, 11 runs (8 atoms, 300 k-points): from 17 s (bands at 320 k-points) to 83 s (bands at 1,422 k-points) on 16 vCPUs, summing to 7.7 min.", "BoltzTraP2, band interpolation and Boltzmann transport, 4 runs (8 atoms, 4 bands): from 3 s (96 irreducible k-points) to 13 s (1,584 irreducible k-points) on 4 vCPUs (Intel Xeon), summing to 23 s.", "BoltzTraP2, band interpolation and Boltzmann transport (8 atoms, 4 bands, 4,268 irreducible k-points): 55 s on 32 vCPUs (Intel Xeon).", "Together these used 2.7 vCPU-hours."]}}